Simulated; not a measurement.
{"property": "binding of a point defect to a dislocation", "host": "Al", "host_structure": "fcc", "dislocation": "1/2⟨110⟩ edge dislocation", "burgers_vector": "1/2⟨110⟩, 2.84 Å long", "line": "⟨112⟩", "glide_plane": "{111}", "defect": "Ge in place of Al", "series": ["Substitutes for Al, and its vacancy, at the 1/2⟨110⟩ edge dislocation in Al, by defect", "Ge in place of Al at the dislocations of Al, by dislocation", "Substitutional Ge at the 1/2⟨110⟩ edge dislocation in fcc elements, by host"], "definition": "The defect's energy in the perfect crystal less that at its best place found at the core, each over the same cell without it, so that a positive value means attraction. The defect is defined by the atoms added and removed, and may take any shape.", "cell": "A periodic cell of 744 atoms, 9.8 Å long along the line, has two straight dislocations of opposite sign. Each lies 25 Å from the nearest other, and the cell was strained to cancel its mean normal stresses across the line, which leaves shear stresses of up to 0.4 GPa. Like dislocations repeat every 44 Å on a glide plane, which makes a split or spread core narrower than a lone one. One dislocation takes the defect.", "method": "Plane-wave PAW DFT in our DFT code, at 0 K, with no vibrations or spin–orbit coupling. Every run has a cutoff of 330 eV (the middle of its fade, and below the program's default for many elements) and Gaussian smearing of 0.25 eV. PBEsol relaxed the structures, at its own lattice. The values in r²SCAN and RPBE are single points on those, scaled to each one's own volume. Each supercell's energy follows our DFT code's search for lower electronic states, magnetic ones included. The reference is a perfect supercell of 288 atoms with the same length along the line. Forces are under 0.02 eV/Å, with the atoms over 11 Å across the line from the defect held, on a 1×1×2 k-mesh that is shifted by a quarter step. Half-shifted meshes of 2×2×7 and 3×3×7 in the two cells, run from the same moments with no new search, change PBEsol's binding by +0.01 eV, which is added to each method's value. They also decide between places within 0.08 eV.", "search": "At the core the learned potential PET-MAD made 45 relaxations, from unlike sites and from random leaps. DFT relaxed 6 structures: the lowest of those and some sites picked for their strain or bonding. The perfect crystal was searched likewise, with 1 in DFT.", "known_errors": "This kind of calculation narrowly missed its check against measurements. r²SCAN gave 9 of 13 bindings within a factor of 1.5 (median error 18%), while H in Al, N in Fe, O in Ta and Ag in Al were 36 to 70% too weak. Differences between like cases had 13 of 16 signs right, but a median error of 53%, where 50% was allowed. That covers only the hosts Al, Fe, Ni, Cu, Ag, Ta and W. In a test with embedded-atom potentials, this cell bound a vacancy 16% more strongly in Al and 26% more strongly in Cu than a cell over twice as wide. In 5 DFT repeats, a line at least half as long again changed the binding by 0.015 eV (3%) on average. In 11 random cases, a search twice as wide and from another seed changed none by over 0.03 eV (3%). On nine bindings in Al, Cu, Mo and W, eight of them in smaller cells, r²SCAN in VASP differed by 0.012 eV (2%) on average, and by at most 0.035 eV (9%). On 27 in Al, Nb and Ta it differed by 0.029 eV (4%) on average, and most for Fe, whose moments differed too: by 0.12 eV (14%) in Ta, and by 0.23 eV in Nb, where our DFT code found no binding. In 58 tests of r²SCAN, PBEsol and RPBE on small cells, these settings gave forces within 0.5% of those at 600 eV with the default cores.", "binding_energy_eV": {"PBEsol": 0.13, "r²SCAN": 0.17, "RPBE": 0.15}, "agreement": "All find attraction. They span 0.04 eV, or 27% of their mean size.", "by_place": {"about": "PBEsol's binding at each unlike place that it relaxed, on the relaxations' mesh, plus the finer meshes' change of the best place's binding. So the other rows can be 0.1 eV off.", "columns": ["x from the core's middle (Å)", "y", "the clean site's volume (% over the crystal's)", "nearest atoms", "binding (eV)"], "rows": [[2.2, 1.4, 7.9, "12 Al at 2.75–3.20 Å", 0.13], [-2.5, 1.4, 8.0, "12 Al at 2.75–3.22 Å", 0.13], [-4.0, 1.5, 7.5, "13 Al at 2.75–3.38 Å", 0.11], [4.6, -1.0, -1.9, "11 Al at 2.67–2.93 Å", 0.08], [3.4, -12.7, 0.0, "12 Al at 2.84–2.87 Å", 0.0, "between the dislocations"], [3.3, -3.4, -2.4, "12 Al at 2.73–2.96 Å", -0.01]]}, "structures_in_PBEsol": {"about": "Of the main states. Atoms are given in Å from the guest, with z along the line, and at the core y normal to {111}. The crystal's nearest neighbours are 2.84 Å apart. A Löwdin charge depends on its basis, and suits only a comparison of the two places.", "clean_core": {"atoms_unlike_the_crystal's_by_common_neighbour_analysis_in_4.92_ang_of_line": {"hcp": 7, "other": 8}}, "at_the_core": {"ang_from_the_core's_middle": 2.7, "side": "away from the extra half-plane (stretched)", "clean_site's_Voronoi_volume_percent_over_the_crystal's": 7.9, "nearest_atoms": "12 Al at 2.75–3.20 Å", "ang_off_its_site": 0.07, "host_atoms_that_moved_over_0.3_bonds": 0, "Lowdin_charge_e": -0.08, "moment_added_to_the_cell_muB": 0.0, "atoms": ["Ge 0.00 0.00 0.00", "Al -0.33 -2.41 -1.27", "Al 1.50 2.22 0.66", "Al -1.61 2.16 0.70", "Al -0.04 2.19 -1.81", "Al 1.58 -0.05 2.41", "Al -1.63 -0.05 -2.39", "Al 0.99 -2.45 1.21", "Al 1.59 -0.05 -2.52", "Al -1.60 -0.07 2.53", "Al 3.15 -0.01 -0.14", "Al -1.68 -2.45 1.15", "Al -3.20 -0.07 0.08", "Al 2.34 -2.43 -1.18", "Al -0.05 2.17 3.14", "Al -3.00 -2.42 -1.31", "Al 2.98 2.27 -1.82", "Al -3.14 2.18 -1.75"]}, "in_the_perfect_crystal": {"nearest_atoms": "12 Al at 2.85–2.86 Å", "ang_off_its_site": 0.0, "host_atoms_that_moved_over_0.3_bonds": 0, "Lowdin_charge_e": -0.08, "moment_added_to_the_cell_muB": 0.0, "atoms": ["Ge 0.00 0.00 0.00", "Al -1.43 0.00 2.47", "Al -1.43 2.33 0.82", "Al 1.43 0.00 -2.47", "Al 1.43 -2.33 -0.82", "Al 0.00 2.33 -1.65", "Al 0.00 -2.33 1.65", "Al -1.43 -2.33 -0.82", "Al -2.86 0.00 0.00", "Al 2.86 0.00 0.00", "Al -1.43 0.00 -2.47", "Al 1.43 2.33 0.82", "Al 1.43 0.00 2.47", "Al 0.00 2.31 3.27", "Al 0.00 -2.31 -3.27", "Al -2.84 -2.31 1.64", "Al 2.84 2.31 -1.64", "Al -2.84 2.31 -1.64", "Al 2.84 -2.31 1.64"]}}, "run_times": ["PBEsol relaxation of the host alone in the dipole's cell, with a search for lower electronic states, in our DFT code (744 atoms): 41 s on one H100.", "a search of a defect's sites and shapes, with the learned potential PET-MAD, 2 runs (288 to 744 atoms): 129 to 145 s each on 16 vCPUs (Intel Xeon).", "PBEsol relaxation of the defect in the dipole's cell, with a search for lower electronic states, in our DFT code, 6 runs (744 atoms): 44 to 45 s each on one H100.", "PBEsol single point of the host alone in the dipole's cell, on a finer mesh, in our DFT code (744 atoms): 31 s on one H100.", "PBEsol single point of the defect in the dipole's cell, on a finer mesh, in our DFT code, 3 runs (744 atoms): 32 to 35 s each on one H100.", "r²SCAN single point of the defect in the dipole's cell, with a search for lower electronic states, in our DFT code (744 atoms): 51 s on one H100.", "r²SCAN single point of the host alone in the dipole's cell, with a search for lower electronic states, in our DFT code (744 atoms): 47 s on one H100.", "RPBE single point of the defect in the dipole's cell, with a search for lower electronic states, in our DFT code (744 atoms): 35 s on one H100.", "RPBE single point of the host alone in the dipole's cell, with a search for lower electronic states, in our DFT code (744 atoms): 30 s on one H200.", "PBEsol relaxation of the host alone in the perfect supercell, with a search for lower electronic states, in our DFT code (288 atoms): 209 s on 8 vCPUs (AMD EPYC).", "PBEsol relaxation of the defect in the perfect supercell, with a search for lower electronic states, in our DFT code (288 atoms): 13 s on one H100.", "PBEsol single point of the host alone in the perfect supercell, on a finer mesh, in our DFT code (288 atoms): 161 s on 32 vCPUs (AMD EPYC).", "PBEsol single point of the defect in the perfect supercell, on a finer mesh, in our DFT code (288 atoms): 14 s on one H100.", "r²SCAN single point of the defect in the perfect supercell, with a search for lower electronic states, in our DFT code (288 atoms): 12 s on one H100.", "r²SCAN single point of the host alone in the perfect supercell, with a search for lower electronic states, in our DFT code (288 atoms): 309 s on 8 vCPUs (AMD EPYC).", "RPBE single point of the defect in the perfect supercell, with a search for lower electronic states, in our DFT code (288 atoms): 10 s on one H100.", "RPBE single point of the host alone in the perfect supercell, with a search for lower electronic states, in our DFT code (288 atoms): 231 s on 8 vCPUs (AMD EPYC)."]}